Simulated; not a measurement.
{"formula": "Ba2Mn2P2N", "space_group": "C2/m", "property": "magnetic ground state among collinear orders", "method": {"name": "r²SCAN", "program": "dft", "known_error": "On metals of V to Ni other than oxides and halides in our tests, it told rightly whether a magnet has a net moment or is an antiferromagnet in 82 of 96, made strong magnets' net moments 14% too large on average, and gave moments to 13 of 22 that have no magnetic order. Its competing phases and elements may have used any of our builds. Put on one zero, their energies agreed within 0.13 meV per atom in nine of ten, but about one magnetic run in fifty ended in another state."}, "notes": ["The moments are spins alone, and a site's is that within a sphere whose radius is about 0.4 of its atom's shortest bond.", "Plain r²SCAN's moments in the antiferromagnetic metals that we tested were about right where the measured ones are large, but 1 to 2 μB too high where those are about 2 μB or less. Plain r²SCAN also gives moments, small or large, to many metals that have no magnetic order."], "caution": "Some of these results are doubtful; see the notes after them.", "structure": {"cell": {"a": 11.709, "b": 3.996, "c": 7.532, "beta": 122.07}, "sites": [["Ba", "4i", 0.4461, 0, 0.6933], ["Mn", "4i", 0.1809, 0, 0.0683], ["P", "4i", 0.1953, 0, 0.7544], ["N", "2a", 0, 0, 0]], "relaxed_in": "r²SCAN", "starting_structure": "a guess, made by putting other elements into a known structure and scaling its cell"}, "values": {"magnetic_order": "antiferromagnetic", "kind_of_order_is_decided_in_this_method": true, "net_moment_μB_per_formula_unit": 0.0, "site_moments_μB": {"Mn": [2.99, -2.99], "P": [0.08, -0.08]}, "list_of_orders": [{"order": "the ground state's order (spins opposed in all of the Mn–Mn pairs at 3.19 Å, all at 3.91 Å, none at 5.97 Å and none at 7.24 Å)", "energy_meV_per_magnetic_atom": -182}, {"order": "spins opposed in all of the Mn–Mn pairs at 3.19 Å, none at 3.91 Å, all at 5.97 Å and none at 7.24 Å", "energy_meV_per_magnetic_atom": -158}, {"order": "spins opposed in all of the Mn–Mn pairs at 3.19 Å, all at 3.91 Å, all at 5.97 Å and all at 7.24 Å", "energy_meV_per_magnetic_atom": -156}, {"order": "spins opposed in all of the Mn–Mn pairs at 3.19 Å, none at 3.91 Å, none at 5.97 Å and all at 7.24 Å", "energy_meV_per_magnetic_atom": -150}, {"order": "parallel spins", "energy_meV_per_magnetic_atom": 0}]}, "ground_state": {"method": "r²SCAN", "program": "dft", "energy_above_hull_meV_per_atom": 0}, "notes_on_the_results": {"notes": ["By their coarse meshes of k-points, the list's energies can be several meV off.", "Spins are opposed in all of the Mn–Mn pairs at 3.07 Å and in all at 3.79 Å. The pairs that N bridges at over 140° are Mn–N–Mn at 3.79 Å (180°), all opposed.", "This is the lowest state found from 13 collinear starts. The list's distances and energies, per Mn, are from rougher runs with fewer k-points, on the structure relaxed from parallel spins. With the two compared states relaxed and with the full k-points, this state lies 246 meV per Mn below parallel spins. The list leaves out further states, from −122 up."]}}